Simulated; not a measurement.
{"series": "A film of wurtzite Al₀.₆₇Sc₀.₃₃N (0001), 8 cation planes thick, at the polar bulk's lattice, between Si-ended NiSi₂(111) electrodes, polarised upwards, with one N moved from the film's outermost layer into the electrode", "what_changes": "the defect's depth, from the bottom", "about": "These values are gathered from the members' own records, and the series may have further members that aren't given here. A pair of members is compared in the methods that have both. The methods disagree on it if two put it in opposite orders, each by more than any stated margin, and it's otherwise too close to tell if one is within that margin. Signs are counted likewise. A percentage is null where the mean size is within the margin. Agreement between methods doesn't show that they're right.", "quantities": [{"quantity": "the energy to make the defect, in eV", "methods_and_checks": ["Each is a shorted, periodic stack at 0 K, relaxed in r²SCAN+rVV10 in VASP from one domain, with interfaces that the learned potential PET-MAD proposed. The other methods are single points on that structure. The electrodes are strained onto the film, by amounts and in cells that can differ between members. An alloy is one ordered arrangement. A stack with an electrode of pure Fe, Co or Ni has collinear spin, and any other has no spin, even if it's magnetic. A defect can trade electrons with the electrodes, and a charged one is then a sheet of charge, which can cost more than a dilute one would. These energies have no measured values to be checked against. Faces of nearly the same energy can have very different barriers, and the search can miss a lower one. Between HfO₂, Hf₀.₅Zr₀.₅O₂ and ZrO₂ on one electrode, beyond the usual shift between those films, 30% of the barriers differed by over 0.25 eV (14% of their mean), and the worst by 2.5 eV, which can reverse the change on switching. So such a difference may come from the face that was found, and not from the film or electrode."], "members": [{"member": "at the bottom face", "note": "There is one in 83 Å², and the emptied site is -0.6 Å above the bottom cation plane and the atom is -3.2 Å above the bottom cation plane. It has doubts on large moves of the atoms near its defect.", "r²SCAN+rVV10": 2.96, "PBEsol": 2.45, "LDA": 2.49, "RPBE": 2.43}, {"member": "at the top face", "note": "There is one in 83 Å², and the emptied site is 16.9 Å above the bottom cation plane and the atom is 22.3 Å above the bottom cation plane. It has doubts on a distorted electrode.", "r²SCAN+rVV10": 4.77, "PBEsol": 4.13, "LDA": 4.13, "RPBE": 4.27}], "agreement": {"margin": 0.05, "all methods": {"on_each_member's_sign": {"agree": 2, "disagree": 0}, "on_each_pair's_order": {"agree": 1, "disagree": 0}}, "PBEsol against r²SCAN+rVV10": {"on_each_member's_sign": {"agree": 2, "disagree": 0}, "on_each_pair's_order": {"agree": 1, "disagree": 0}, "mean_difference": -0.575, "mean_absolute_difference_as_percent_of_the_mean_size": 14.9, "mean_absolute_difference_in_changes_between_members_as_percent_of_their_mean_size": 7.2}, "LDA against r²SCAN+rVV10": {"on_each_member's_sign": {"agree": 2, "disagree": 0}, "on_each_pair's_order": {"agree": 1, "disagree": 0}, "mean_difference": -0.555, "mean_absolute_difference_as_percent_of_the_mean_size": 14.4, "mean_absolute_difference_in_changes_between_members_as_percent_of_their_mean_size": 9.4}, "RPBE against r²SCAN+rVV10": {"on_each_member's_sign": {"agree": 2, "disagree": 0}, "on_each_pair's_order": {"agree": 1, "disagree": 0}, "mean_difference": -0.515, "mean_absolute_difference_as_percent_of_the_mean_size": 13.3, "mean_absolute_difference_in_changes_between_members_as_percent_of_their_mean_size": 1.7}}}]}